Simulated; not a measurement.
{"formula": "FrCmS2", "space_group": "R-3m", "property": "a calculation that gave no result", "of": {"calculation": "magnetocrystalline anisotropy", "settings": {"functional": "r2SCAN", "self-consistent": true}}, "method": {"name": "magnetocrystalline anisotropy, for the crystal as relaxed in r²SCAN+rVV10", "program": "dft"}, "notes": ["The remaining notes are on the crystal's structure and ground state.", "Nearly all the compounds of Cm and Fr from which the hull is built are copies of like elements' compounds, so a missing competing phase is likelier than usual.", "The gap in r²SCAN+rVV10 is typically 20 to 30% too narrow, by our tests.", "With spin–orbit coupling a gap in r²SCAN+rVV10 is usually too narrow, so it needn't be nearer the real one than the gap without.", "r²SCAN+rVV10 can choose the wrong magnetic order, or give one to a crystal that really has none."], "structure": {"cell": {"a": 4.161, "c": 24.568}, "sites": [["Fr", "3a", 0, 0, 0], ["Cm", "3b", 0, 0, 0.5], ["S", "6c", 0, 0, 0.2272]], "relaxed_in": "r²SCAN+rVV10", "starting_structure": "a guess, made by putting other elements into another crystal's structure, with its cell estimated from like compounds, by learned potentials and a fit to DFT's volumes"}, "ground_state": {"method": "r²SCAN+rVV10", "program": "dft", "energy_above_hull_meV_per_atom": 0, "magnetic_order": "antiferromagnetic"}, "notes_on_the_results": {"notes": ["The anisotropy is not settled, since second variation fails for a 5f shell, and self-consistent runs alone aren't made for an order of so low a symmetry. The finest k-mesh has 48 points, with 139 empty bands and a smearing of 0.05 eV."]}, "run_times": {"this_calculation": ["r²SCAN single point with force-theorem magnetic anisotropy (8 atoms, 48 k-points, spin-polarised): 89 s on 4 vCPUs (Intel Xeon).", "pymatgen, Ewald sums of magnetic dipoles: 1 s on 4 vCPUs (AMD EPYC).", "Together these used 6.0 vCPU-minutes."]}}